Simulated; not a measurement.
{"formula": "ScTa3Mn8", "space_group": "Cm", "property": "magnetic ground state among collinear orders", "method": {"name": "r²SCAN", "program": "dft", "known_error": "On metals of V to Ni other than oxides and halides in our tests, it told rightly whether a magnet has a net moment or is an antiferromagnet in 82 of 96, made strong magnets' net moments 14% too large on average, and gave moments to 13 of 22 that have no magnetic order. Its competing phases and elements may have used any of our builds. Put on one zero, their energies agreed within 0.13 meV per atom in nine of ten, but about one magnetic run in fifty ended in another state."}, "notes": ["The moments are spins alone, and a site's is that within a sphere whose radius is about 0.4 of its atom's shortest bond.", "A label such as Ta1 counts that element's sites, in the structure's order.", "The values with spin–orbit coupling rest on a further run, with no atom moved and the spins started along c. All the others leave it out.", "The polarisation is averaged over about 0.1 eV.", "Moments that are too large can reverse the polarisation's sign, as they do in iron.", "In our tests r²SCAN made most magnetic metals' net moments too large, a few by over half. A weak moment can be several times too large, and even a large one may not be real.", "r²SCAN's large moments on Mn made several metals' volumes over 5% too large in our tests."], "caution": "Some of these results are doubtful; see the notes after them.", "structure": {"cell": {"a": 8.526, "b": 5.071, "c": 8.171, "beta": 90.12}, "sites": [["Sc", "2a", 0, 0, 0], ["Ta", "2a", 0.0036, 0, 0.6233], ["Ta", "2a", 0.3315, 0, 0.499], ["Ta", "2a", 0.3335, 0, 0.1341], ["Mn", "2a", 0.4741, 0, 0.8131], ["Mn", "2a", 0.6629, 0, 0.5688], ["Mn", "2a", 0.6712, 0, 0.0621], ["Mn", "2a", 0.8249, 0, 0.3218], ["Mn", "4b", 0.0682, 0.2469, 0.3165], ["Mn", "4b", 0.2371, 0.2469, 0.8102]], "relaxed_in": "r²SCAN", "starting_structure": "a guess, made by putting other elements into another crystal's structure, and relaxing or resizing it with learned potentials"}, "values": {"magnetic_order": "ferrimagnetic", "kind_of_order_is_decided_in_this_method": false, "net_moment_μB_per_formula_unit": 5.41, "magnetisation_T": 0.36, "site_moments_μB": {"Sc": -0.09, "Ta1": 0.04, "Ta2": -0.22, "Ta3": -0.49, "Mn2": 2.89, "Mn3": 3.07, "Mn1": 2.94, "Mn6": -2.74, "Mn4": -2.68, "Mn5": 2.87}, "spin_polarisation_at_fermi_level_percent": 36, "with_spin_orbit": {"sizes_of_spin_moments_μB": {"Ta": {"from": 0.03, "to": 0.49}, "Mn": {"from": 2.68, "to": 3.07}}, "net_spin_moment_μB_per_formula_unit": 5.38}, "without_it_on_the_same_k_points": {"sizes_of_spin_moments_μB": {"Ta": {"from": 0.04, "to": 0.5}, "Mn": {"from": 2.68, "to": 3.07}}, "net_spin_moment_μB_per_formula_unit": 5.39}, "list_of_orders": [{"order": "spins opposed in 3/5 of the Mn–Mn pairs at 2.46 Å, all at 2.49 Å and none at 2.56 Å", "energy_meV_per_magnetic_atom": 0}, {"order": "spins opposed in 3/5 of the Mn–Mn pairs at 2.46 Å, all at 2.49 Å and 1/3 at 2.56 Å", "energy_meV_per_magnetic_atom": 15.5}, {"order": "spins opposed in 2/5 of the Mn–Mn pairs at 2.46 Å, all at 2.49 Å and none at 2.56 Å", "energy_meV_per_magnetic_atom": 15.6}, {"order": "spins opposed in 2/3 of the Mn–Mn pairs at 2.46 Å, 2/3 at 2.49 Å and 1/3 at 2.56 Å", "energy_meV_per_magnetic_atom": 17.5}, {"order": "the ground state's order (spins opposed in 53% of the Mn–Mn pairs at 2.46 Å, 2/3 at 2.49 Å and 2/3 at 2.56 Å)", "energy_meV_per_magnetic_atom": 29}]}, "ground_state": {"method": "r²SCAN", "program": "dft", "energy_above_hull_meV_per_atom": 46}, "notes_on_the_results": {"notes": ["By their coarse meshes of k-points, the list's energies can be several meV off.", "The crystal's relaxation began in space group P3m1 with 12 atoms in the primitive cell, and didn't keep that symmetry.", "Another structure of this formula, one built by analogy with a form of ScNb₃Mn₈, in space group Cm too but with its atoms arranged differently, lies 29 meV per atom below the crystal.", "The magnetic order is undecided, since the runs disagree on how the lowest states rank. One of them has a net moment of 3.8 μB per formula unit, and the values are for another. Spins are opposed in all of the Mn1–Mn6 pairs at 2.38 Å and in all of the Mn4–Mn5 pairs at 2.42 Å.", "This is the lowest state found from 56 collinear starts. The list's distances and energies, per Mn, are from rougher runs with fewer k-points, on the structure relaxed from parallel spins. With the two compared states relaxed and with the full k-points, this state lies 37 meV per Mn below the state that parallel spins led to. The order that is lowest in the list ends 37 meV per Mn above this one. Some spins of a parallel start turned over by themselves, so there is no relaxed parallel state to compare with. The list leaves out further states, from +24 up.", "This order ends lower than in the list, after a relaxation that strains the crystal by up to 3.5% and shifts atoms by up to 0.14 Å."]}}